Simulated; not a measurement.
{"property": "the binding of an adsorbed atom to a step, and its effect on the step's energy", "crystal": "fcc Cu", "terrace": "(111)", "step": "the A step (close-packed, with a square microfacet)", "guest": "Br", "series": ["Adsorbed atoms at the A step (close-packed, with a square microfacet) on Cu(111), by the guest", "Br adsorbed at steps, by the surface and its step"], "method": "Plane-wave PAW DFT in VASP 6.6.1, in r²SCAN+rVV10, PBEsol and RPBE, with the datasets Cu and Br (made for PBE), a cutoff of 400 eV and 0.3 eV of first-order Methfessel–Paxton smearing, from which the energies are extrapolated to none. In rVV10, b is 11.95. PBEsol relaxed the atoms, keeping their symmetry, until no force passed 0.015 eV/Å, with rough real-space projectors and 8 k-points in the whole zone. Each method's energy is a single point on that structure, stretched to the method's own bulk lattice, on 21 k-points in PBEsol and as dense a mesh in the others. The runs have no spin. There is no spin–orbit, zero-point or thermal term. No reconstruction was tried, though some real faces and edges have one. The slab is a (557) vicinal face of 84 atoms, about 5 layers thick with its lowest 42 atoms held, whose terraces are 12.4 Å wide. It has one guest in each 7.6 Å along the steps. All sites share that cell and k-mesh, and the single points have a dipole correction.", "definitions": "The guest was relaxed from 4 hollow, bridge and top sites in the terrace's middle, and from 6 at the step: the hollows beside its edge or its foot, which is the lower terrace's first bare row, and the edge's bridges and tops. Of those starts, 1 was stopped after at most 15 steps, while still moving and over 0.5 eV above the lowest at the same place. Starts that ended alike are listed once, and one that slid to a repeat of a terrace's site nearer to a step is left out, though it can lie lower. Up to three sites at each place, within 0.15 eV of its lowest, then had each method's single point. No vibrations were calculated, so some sites may be saddles. Sites under the surface, at kinks or in place of a host's atom weren't tried, and may lie lower. The binding is the lowest energy in the terrace's middle less the lowest at the step, so a positive one means that the guest gathers at steps. The ratio of occupancies is the Boltzmann factor of that alone, for dilute guests in equilibrium. The change in the step's energy is for moving one guest from the terraces to each 7.6 Å of step. Distances are PBEsol's, with the edge and the terrace's plane taken at the unrelaxed sites, and neighbours' coordinates are along the step, across it towards the lower terrace, and up from the terrace. A change in the work function is from the clean slab's, is converged only to about 0.04 eV, and is left out where a run's density hadn't settled enough for that.", "known_errors": "This method missed our check against 30 observations of whether a guest gathers at steps, which asked it to beat always guessing steps. The sign of r²SCAN+rVV10's binding was right in 27 of the 29 that it was run on, and PBEsol's and RPBE's in 28 of 30, exactly as many as by that guess. Every wrong sign was that of a binding within about 0.06 eV of zero, and r²SCAN+rVV10's for Fe in Pt compared unlike magnetic states. The test is weak: only two of the observed guests stay on terraces, several were seen as rows and not as single atoms, and it doesn't test the binding's size. Those counts are for our usual k-mesh. On a denser one, r²SCAN+rVV10's binding of S on Cu(100) goes from just under zero to 0.02 eV, which makes that sign wrong too. The cell's size is the largest numerical error that we found. In PBEsol tests of guests on Cu, Mo and Ru, terraces about 1.5 times as wide moved the binding by 0.01 to 0.12 eV, which is 5 to 40% of those over 0.1 eV. From five to seven layers, that of Cu in Mo ranged from 0.30 to 0.35 eV. From five to eight, that of In in Cu fell from 0.13 to 0.09 eV, though on a denser k-mesh only from 0.11 to 0.10. Denser meshes moved four guests' bindings by at most 0.02 eV (17%), but that of S on a thinner slab of Cu(100) from 0.03 to 0.06 eV. For 40 guests on Cu and Ag that we chose for their sensitivity to the mesh, one 1.4 times as dense each way as our usual one moved the bindings by a median of 0.03 eV and by at most 0.05 eV, and those over 0.1 eV by 4 to 30%. On Al, a mesh 1.7 times as dense each way as our usual one moved them by up to 0.05 eV, which took that of Ag from 0.25 to 0.20 eV (20%). Relaxing in each method moved those of In and O on Cu, which have no spin, by under 0.01 eV (5%). In r²SCAN+rVV10 it lowered that of Mo in Cu, whose moment differs between methods, by 0.03 eV (19%). Randomly moved starts found no lower site in four cases.", "binding_to_the_step_eV": {"r²SCAN+rVV10": 0.26, "PBEsol": 0.27, "RPBE": 0.33}, "agreement": "The methods agree on its sign, and their range is 24% of their mean.", "lowest_at_the_step": {"r²SCAN+rVV10": "site 4, or site 5, within 0.05 eV", "PBEsol": "site 4, or site 5, within 0.05 eV", "RPBE": "site 5"}, "check_of_the_k_mesh": "On the relaxations' mesh, which is about 1.5 times as coarse each way, PBEsol's binding changes by +17 meV (6%), and its energies relative to the terrace by up to 33 meV.", "log10_of_the_ratio_of_the_best_step_site's_occupancy_to_the_best_terrace_site's": {"25 °C": {"r²SCAN+rVV10": 4.4, "PBEsol": 4.5, "RPBE": 5.6}, "200 °C": {"r²SCAN+rVV10": 2.8, "PBEsol": 2.8, "RPBE": 3.5}, "400 °C": {"r²SCAN+rVV10": 2.0, "PBEsol": 2.0, "RPBE": 2.5}}, "change_in_the_step's_energy_at_this_coverage_meV_per_ang": {"r²SCAN+rVV10": -34, "PBEsol": -35, "RPBE": -42}, "clean_step_energy_from_thicker_slabs_meV_per_ang": {"r²SCAN+rVV10": 132, "PBEsol": 125, "RPBE": 91}, "sites": [{"site": 1, "place": "on the terrace, in an fcc hollow", "nearest_atoms": "3 Cu of the terrace at 2.46 to 2.47 Å", "above_the_terrace's_plane_ang": 1.96, "energy_relative_to_the_lowest_on_the_terrace_eV": {"r²SCAN+rVV10": 0.0, "PBEsol": 0.0, "RPBE": 0.0}, "change_in_the_work_function_eV": {"PBEsol": -0.05}, "neighbours_from_the_guest_ang": ["Cu 0.00 1.49 -1.97", "Cu -1.30 -0.76 -1.95", "Cu 1.30 -0.76 -1.95"]}, {"site": 2, "place": "on the terrace, in an hcp hollow", "nearest_atoms": "3 Cu of the terrace at 2.47 to 2.48 Å", "above_the_terrace's_plane_ang": 1.98, "energy_relative_to_the_lowest_on_the_terrace_eV": {"r²SCAN+rVV10": 0.01, "PBEsol": 0.01, "RPBE": 0.01}}, {"site": 3, "place": "on the terrace, in an hcp hollow", "nearest_atoms": "3 Cu of the terrace at 2.48 to 2.49 Å", "above_the_terrace's_plane_ang": 1.99, "energy_relative_to_the_lowest_on_the_terrace_eV": {"r²SCAN+rVV10": 0.03, "PBEsol": 0.04, "RPBE": 0.03}}, {"site": 4, "place": "at the step, in an hcp hollow", "nearest_atoms": "2 Cu of the edge at 2.40 Å and 1 Cu of the terrace at 2.65 Å", "beyond_the_edge_ang": -0.41, "above_the_edge_ang": 1.89, "energy_relative_to_the_lowest_on_the_terrace_eV": {"r²SCAN+rVV10": -0.26, "PBEsol": -0.27, "RPBE": -0.28}, "change_in_the_work_function_eV": {"PBEsol": 0.07}, "neighbours_from_the_guest_ang": ["Cu -1.32 0.34 -1.98", "Cu 1.32 0.34 -1.98", "Cu 0.00 -1.84 -1.90"]}, {"site": 5, "place": "at the step", "nearest_atoms": "2 Cu of the edge at 2.35 Å", "beyond_the_edge_ang": 0.48, "above_the_edge_ang": 1.82, "energy_relative_to_the_lowest_on_the_terrace_eV": {"r²SCAN+rVV10": -0.25, "PBEsol": -0.24, "RPBE": -0.33}, "change_in_the_work_function_eV": {"PBEsol": 0.25}}, {"site": 6, "place": "at the step, in an fcc hollow", "nearest_atoms": "1 Cu of the edge at 2.42 Å and 2 Cu of the terrace at 2.52 Å", "beyond_the_edge_ang": -1.29, "above_the_edge_ang": 1.95, "energy_above_this_place's_lowest_in_the_relaxations_eV": {"PBEsol": 0.18}}, {"site": 7, "place": "at the step, in an hcp hollow", "nearest_atoms": "2 Cu of the terrace at 2.52 Å and 1 Cu of the foot at 2.54 Å", "beyond_the_edge_ang": 2.96, "above_the_edge_ang": 0.0, "energy_above_this_place's_lowest_in_the_relaxations_eV": {"PBEsol": 0.37}}], "clean_slab_in_PBEsol": {"work_function_eV": 4.79, "atom_of_the_terrace": {"neighbours_within_3.0_ang": 9, "filled_d_states'_centre_relative_to_the_Fermi_level_eV": -2.6}, "atom_of_the_foot": {"neighbours_within_3.0_ang": 10, "filled_d_states'_centre_relative_to_the_Fermi_level_eV": -2.67}, "atom_of_the_edge": {"neighbours_within_3.0_ang": 7, "filled_d_states'_centre_relative_to_the_Fermi_level_eV": -2.42}}, "bulk_lattices_ang": {"r²SCAN+rVV10": {"a": 3.571}, "PBEsol": {"a": 3.57}, "RPBE": {"a": 3.677}}, "run_times": ["r²SCAN+rVV10 fit of a bulk lattice, in VASP (1 atoms): 269 s on 16 vCPUs (AMD EPYC).", "PBEsol fit of a bulk lattice, in VASP (1 atoms): 50 s on 16 vCPUs (AMD EPYC).", "RPBE fit of a bulk lattice, in VASP (1 atoms): 55 s on 16 vCPUs (AMD EPYC).", "PBEsol relaxation of a slab, in VASP (28 atoms): 550 s on 16 vCPUs (AMD EPYC).", "PBEsol relaxation of a slab, in VASP, 9 runs (85 atoms): 837 to 1,983 s each on 32 vCPUs (AMD EPYC, Intel Xeon).", "PBEsol relaxation of a slab, in VASP, which ended unfinished, 6 runs (85 atoms): 1,397 to 5,609 s each on 32 vCPUs (AMD EPYC, Intel Xeon).", "PBEsol single point of a slab, in VASP, 7 runs (84 to 85 atoms): 720 to 1,129 s each on 32 vCPUs (AMD EPYC, Intel Xeon).", "r²SCAN+rVV10 single point of a slab, in VASP, 5 runs (85 atoms): 900 to 1,792 s each on 32 vCPUs (AMD EPYC, Intel Xeon).", "RPBE single point of a slab, in VASP, 5 runs (85 atoms): 703 to 1,698 s each on 32 vCPUs (AMD EPYC, Intel Xeon)."]}